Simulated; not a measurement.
{"formula": "NbRu3P2", "space_group": "Pmc2_1", "property": "Bader charges", "method": {"name": "r²SCAN, with Bader's analysis of the density", "program": "our DFT code", "known_error": "In our tests on over 100 crystals, our DFT code's and VASP's mean charges of an element differed by 0.01 e in the median, and by about 0.3 e at most, in perchlorates, where our DFT code's match a calculation with all the electrons."}, "notes": ["Sites are numbered by element in the order of the structure's list, and are given only where an element's atoms differ by 0.05 e or more.", "A Bader charge is not an oxidation state: in a salt it's usually smaller, and in an alloy it also counts how the atoms share the space.", "Our own script averages the atoms' charges, and gives any maximum of the density on a bond between two like atoms of a non-metal or metalloid to those atoms.", "Electrons between the atoms, as in an electride, count as an atom's unless the density has a maximum there."], "structure": {"cell": {"a": 3.808, "b": 6.867, "c": 6.254}, "sites": [["Nb", "2a", 0, 0.0902, 0], ["Ru", "2a", 0, 0.3198, 0.381], ["Ru", "2b", 0.5, 0.1855, 0.671], ["Ru", "2b", 0.5, 0.4074, 0.0629], ["P", "2a", 0, 0.3766, 0.7487], ["P", "2b", 0.5, 0.1377, 0.2944]], "relaxed_in": "r²SCAN", "starting_structure": "a guess, made by putting other elements into another crystal's structure, and relaxing or resizing it with learned potentials"}, "values": {"mean_charges_e": {"Nb": 1.39, "Ru": -0.13, "P": -0.5}, "charges_of_unlike_sites_e": {"Ru1": -0.15, "Ru2": -0.3, "Ru3": 0.05, "P1": -0.39, "P2": -0.61}, "mean_basin_volumes_Å3": {"Nb": 12.7, "Ru": 14.5, "P": 12.9}}, "ground_state": {"method": "r²SCAN", "program": "our DFT code", "energy_above_hull_meV_per_atom": 5, "magnetic_order": "none"}, "run_times": {"this_property": ["Our DFT code, r²SCAN single point with Bader charges (12 atoms, 540 k-points): 68 s on 4 vCPUs (AMD EPYC)."]}}